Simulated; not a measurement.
{"capacitor": "A film of polar (Pca2₁) ZrO₂ (001), 8 cation planes thick, at the polar bulk's lattice, between IrAl(110) electrodes, polarised upwards, with one O moved from the film's outermost layer into the electrode at the top face", "model": "It's a periodic stack at 0 K, which starts as one domain with abrupt, coherent interfaces, though the search may move their outermost anions. One slab of the electrode joins the film's top to the next image's bottom, which shorts the capacitor. The cell's area is 80.0 Å², each plane has 6 of the film's cations, and the electrodes are strained onto it. Unless a change is named, the film starts stoichiometric, with each face ending in half of a plane of O, one for each outermost cation. Polarisation is counted from the cubic fluorite's, with every O kept between its two planes of cations.", "method": "Plane-wave PAW DFT in VASP 6.6.1 at 520 eV, with 2 irreducible k-points, Gaussian smearing of 0.15 eV and no spin. For each face the learned potential PET-MAD proposed structures, from a basin-hopping search of the registry and the outermost atoms' places, at one orientation of the electrode. Where it found several low ones, they were ranked by three DFT steps each, in a film of 6 cation planes whose middle was held as in the bulk. The whole stack's atoms and its third cell vector were then relaxed in r²SCAN+rVV10, with PET-MAD proposing the steps. Every other method is a single point on that structure. In that relaxed stack PET-MAD tried 18 anions to take and 24 places for the atom. After three DFT steps its best starts had 0.00 eV and 0.05 eV over the one that was relaxed in r²SCAN+rVV10, as a neutral cell. The defect repeats every 80 Å² (1.3×10¹⁴ cm⁻²), with its nearest image 5.3 Å away. A defect can trade electrons with the electrodes, and a charged one is then a sheet of charge, which can cost more than a dilute one would. No atom enters or leaves the cell. Where atoms took each other's sites, the defect is given where it ended. The emptied site is carried with the cation planes beside it. The bands' shifts are those of the electrostatic potential at the cations. A barrier is the distance from the Fermi level to the film's band edge, extrapolated to its outermost cations along the straight line of the electrostatic potential at its middle's atoms, whose slope is the field. In a polar (001) fluorite that line is fitted with a tail from each face, which falls to 31% a plane, so its field is the one that the middle would have without the faces' distortions. r²SCAN+rVV10's edges are those of a crystal that repeats the film's middle, on a Γ-centred mesh and without spin–orbit coupling. A layer's offset is null where it lacks a fifth or more of the bulk's anions. The outermost layer has the O on both sides of the outermost cations.", "known_errors": "Against measurements of which electrode takes more oxygen from Hf₀.₅Zr₀.₅O₂, three of four pairs are in the right order, which just misses our mark. TiN rightly comes before RuO₂, Mo and Pt, but W wrongly comes after Pt, by 0.3 eV (9%). Faces of nearly the same energy can have very different barriers, and the search can miss a lower one. Between HfO₂, Hf₀.₅Zr₀.₅O₂ and ZrO₂ on one electrode, beyond the usual shift between those films, 30% of the barriers differed by over 0.25 eV (14% of their mean), and the worst by 2.5 eV, which can reverse the change on switching. So such a difference may come from the face that was found, and not from the film or electrode.", "numerical_checks": "The relaxation took 5 DFT points, and left a largest force of 0.014 eV/Å. A single point with spin ended with no moment over 0.05 µB.", "the_film's_bulk": {"lattice": "stress-free", "atoms_in_its_cell": 12, "that_cell's_r²SCAN+rVV10_edges_A": [5.269, 5.059, 5.081], "angles_deg": [90.0, 90.0, 90.0], "gaps_eV": {"r²SCAN+rVV10": 4.39, "PBEsol": 3.83, "LDA": 3.79, "RPBE": 3.93, "TASK": 5.1, "HSE06": 5.53}, "the_polar_phase's_r²SCAN+rVV10_polarisation_across_the_film_uC_per_cm2": 54.3, "its_PBEsol_optical_permittivity": 5.43}, "the_electrodes": {"crystal": "CsCl-type IrAl", "face": "IrAl(110)", "r²SCAN+rVV10_bulk_a_b_c_A": [2.99, 2.99, 2.99], "principal_strains_to_fit_the_film_percent": [3.6, 1.7], "atomic_planes": 5, "atoms_in_its_first_plane": {"Al": 6, "Ir": 6}}, "energy_to_make_it_eV": {"r²SCAN+rVV10": 3.44, "PBEsol": 3.16, "LDA": 2.96, "RPBE": 3.59, "the_methods_agree_in_sign": "yes", "PBEsol_on_a_finer_k-mesh": 3.13}, "without_the_defect": {"outcome": "It stays polar, with 107% of the bulk's polarisation across its middle.", "r²SCAN+rVV10_barriers_at_the_bottom_and_top_eV": {"for_electrons": [1.85, 2.24], "for_holes": [2.57, 2.18]}}, "r²SCAN+rVV10_surroundings": {"the_emptied_site": {"height_above_the_bottom_cation_plane_A": 18.12, "its_nearest_atoms_before_A": "Zr 1.96; Zr 2.00; Ir 2.10; O 2.61; O 2.66; O 2.67; O 2.70; O 2.99", "and_after_A": "Zr 1.82; Zr 1.83; O 1.86; Ir 1.95; O 2.47; O 2.83; O 2.83; Al 2.98"}, "the_moved_or_added_atom": {"height_above_the_bottom_cation_plane_A": 21.62, "its_nearest_atoms_A": "Al 1.82; Al 1.88; Ir 2.09; Ir 2.10; Al 2.78; Al 2.78; Ir 2.89; Ir 2.97", "Bader_charge_e": -1.39, "depth_past_the_electrode's_first_plane_of_metal_A": 1.49}, "electrons_that_the_electrode's_own_atoms_gain_at_the_bottom_and_top_by_Bader": [0.08, -0.65], "cation_planes_from_the_bottom": {"height_A": [0.0, 2.52, 5.07, 7.61, 10.14, 12.67, 15.19, 17.64], "cations'_offset_above_their_layer's_anions_A": [null, 0.28, 0.29, 0.3, 0.3, 0.31, 0.32, null], "that_offset_in_the_bulk_A": [0.29, 0.29, 0.29, 0.29, 0.29, 0.29, 0.29, 0.29], "states_at_the_Fermi_level_per_eV_and_cation": [0.056, 0.0025, 0.00019, 1.5e-05, 3.4e-05, 0.00038, 0.0051, 0.098], "cations'_mean_Bader_charge_e": [2.54, 2.68, 2.68, 2.68, 2.68, 2.68, 2.67, 2.39], "that_offset_without_the_defect_A": [null, 0.29, 0.3, 0.31, 0.31, 0.32, 0.33, null], "the_defect's_shift_of_the_bands_against_the_Fermi_level_eV": [-0.03, -0.07, -0.1, -0.14, -0.19, -0.23, -0.26, -0.11]}}, "r²SCAN+rVV10_structure": {"formula": "O96Zr48Al30Ir30", "cell_A": [[5.269, 0.0, 0.0], [0.0, 15.177, 0.0], [1.862, -3.051, 31.246]], "only_these_atoms_are_printed": "those within 4.5 Å of the defect", "the_emptied_site_x_y_z_A": [1.41, 1.22, 18.12], "atoms_x_y_z_A": "Zr 5.11 15.03 15.08; Zr 2.53 2.73 15.15; O 3.48 0.97 15.62; O 1.08 1.42 16.30; O 1.22 14.15 16.41; O 4.09 3.57 16.48; O 3.91 13.83 16.50; O 1.40 3.99 16.55; Zr 2.65 0.12 17.37; O 2.05 12.09 17.40; Zr 0.09 12.80 17.59; Zr 0.25 2.58 17.71; Zr 2.92 4.95 17.71; O 4.75 10.90 17.92; O 3.86 1.49 18.12; Al 5.03 10.93 19.83; Al 3.75 1.29 19.96; Ir 4.66 13.92 19.96; Ir 1.13 1.28 20.04; Al 2.06 13.94 20.06; Ir 2.74 3.81 20.16; Ir 2.42 11.05 20.30; Al 3.45 8.64 20.31; Ir 0.82 8.68 20.31; Al 0.13 3.77 20.33; O 4.95 11.48 21.62; Al 3.65 12.68 22.06; Al 0.21 15.17 22.09; Ir 1.18 12.84 22.12; Al 1.93 2.42 22.17; Ir 2.89 15.16 22.19; Al 0.08 7.33 22.33; Al 1.79 9.84 22.37; Ir 4.35 9.65 22.44; Ir 4.59 13.77 24.21; Al 1.98 13.80 24.25; Ir 2.73 11.21 24.29; Al 0.11 11.22 24.36; Ir 0.96 8.64 24.46; Al 3.55 8.61 24.51"}, "run_times": ["r²SCAN+rVV10 relaxation of the film's bulk crystal in VASP (12 atoms): 608 s on 32 vCPUs (AMD EPYC).", "r²SCAN+rVV10, PBEsol, LDA, RPBE, TASK band edges of the film's bulk crystal in VASP (12 atoms): 92 s on 32 vCPUs (AMD EPYC).", "HSE06 band edges of the film's bulk crystal in VASP (12 atoms): 2,387 s on 32 vCPUs (AMD EPYC).", "r²SCAN+rVV10 Berry phases and PBEsol optical permittivity of the film's bulk crystal in VASP (12 atoms): 736 s on 32 vCPUs (AMD EPYC).", "r²SCAN+rVV10 relaxation of an electrode's bulk crystal in VASP (2 atoms): 121 s on 16 vCPUs (AMD EPYC).", "search for an interface's structure with the learned potential PET-MAD, 2 runs (132 atoms): 614 to 672 s each on 32 vCPUs (AMD EPYC, Intel Xeon).", "first relaxation of a capacitor with the learned potential PET-MAD, 8 runs (168 to 204 atoms): 14 to 21 s each on 8 vCPUs (AMD EPYC, Intel Xeon).", "r²SCAN+rVV10 relaxation of a capacitor in VASP, with steps from PET-MAD, 11 runs (168 to 204 atoms): 1,420 to 5,487 s each on 32 vCPUs (AMD EPYC, Intel Xeon).", "search for a defect's site with the learned potential PET-MAD (204 atoms): 428 s on 32 vCPUs (AMD EPYC).", "r²SCAN+rVV10 single point of a capacitor in VASP, with Bader charges by critic2, 2 runs (204 atoms): 1,094 to 1,232 s each on 32 vCPUs (Intel Xeon).", "PBEsol, LDA, RPBE single points of a capacitor in VASP, 2 runs (204 atoms): 961 to 1,344 s each on 32 vCPUs (Intel Xeon).", "PBEsol single point of a capacitor in VASP, 2 runs (204 atoms): 1,180 to 1,246 s each on 32 vCPUs (AMD EPYC, Intel Xeon).", "r²SCAN+rVV10 single point of a capacitor with spin in VASP, 2 runs (204 atoms): 2,602 to 2,892 s each on 32 vCPUs (AMD EPYC).", "TASK single point of a capacitor in VASP (204 atoms): 1,286 s on 32 vCPUs (AMD EPYC).", "r²SCAN+rVV10 band edges and Berry phase of a crystal that repeats the film's middle in VASP (12 atoms): 82 s on 32 vCPUs (Intel Xeon)."]}